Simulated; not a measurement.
{"property": "how strain changes a point defect's energies", "host": "zinc-blende GaP", "formula": "GaP", "defect": "Te on a site of P paired with Zn on a site of Ga", "symbol": "Te_P–Zn_Ga", "method": "Plane-wave PAW DFT, in a supercell of 256 sites with one k-point away from Γ, Gaussian smearing of 0.01 eV and no symmetry, at 0 K and without vibrations, dispersion or spin–orbit coupling. Each charge starts from its own lowest site, structure and spin, which a search of many sites, rebonded shapes and random moves had found in r²SCAN and HSE06, without strain and with an older build. HSE06 relaxed the atoms to 0.005 eV/Å without strain, and to 0.01 at each strain of the series. DD-r²SCAN and r²SCAN each moved the atoms again, without strain. Each method has its own lattice and elastic constants, and its cutoff's middle is 390 eV in HSE06, 450 eV in DD-r²SCAN and 450 eV in r²SCAN. DD-r²SCAN is a dielectric-dependent global hybrid on r²SCAN, whose 10.7% of exact exchange is the inverse of r²SCAN's optical permittivity. G₀W₀ gives only the slope of the host's gap, on r²SCAN's orbitals and lattice and among 6×6×6 k-points. Each relaxed cell was searched for lower electronic states. A strained one starts from the unstrained structure and magnetic order, so another form may come lower under strain. Dipoles come from the stress less the perfect supercell's, averaged over the defect's own symmetry.", "known_error": "Against measurements, and as a share of their mean size, HSE06 missed the volumes of 12 dopants in Si, Ge, GaAs and diamond by 20% on average, the pressure shifts of 16 levels in Si, Ge, GaAs and InP by 19%, and the traceless dipoles of 6 defects in Si and diamond by 26%, with every clear sign right. Most of those levels' shifts are largely the band's own. No other host was checked, and so no oxide or nitride.", "definitions": "Strain and stress are positive in tension. The conventional cell's a lies along x and its b in the plane of x and y, and tensors are listed as xx, yy, zz, yz, xz and xy. The elastic dipole is minus the formation energy's slope in the strain, with the atoms' chemical potentials fixed. The relaxation volume is that energy's slope in the pressure, where 1 Å³ is 6.24 meV/GPa. It's the crystal's change of volume at a fixed number of sites. An atom's listed neighbours are only its nearest, and may leave out bonds that are over about a tenth longer. Under biaxial strain the crystal is a film on the named plane with a free face, and under uniaxial stress a bar along the named direction with free sides, both by linear elasticity. Slopes are for the printed orientation under each equivalent plane or direction. The series takes at each sign the one that lowers the energy most, as if the defect could turn.", "notes": [], "host_crystal": {"space_group": "F-43m", "a_b_c_Å": {"HSE06": [5.465, 5.465, 5.465], "DD-r²SCAN": [5.444, 5.444, 5.444], "r²SCAN": [5.452, 5.452, 5.452]}, "volume_per_atom_Å3": {"HSE06": 20.4, "DD-r²SCAN": 20.17, "r²SCAN": 20.26}, "bulk_modulus_GPa": {"HSE06": 88, "DD-r²SCAN": 91, "r²SCAN": 88}, "elastic_constants_in_HSE06_GPa": {"C11": 142, "C12": 61, "C44": 72}, "band_gap_eV": {"HSE06": 2.27, "DD-r²SCAN": 2.35, "r²SCAN": 1.85}, "gap_under_pressure_meV_per_GPa": {"HSE06": -20.1, "DD-r²SCAN": -17.8, "r²SCAN": -19.1, "G₀W₀": -13.3}}, "states": [{"charge": 0, "net_spin_μB": 0, "structure_in_HSE06": {"point_group_within_0.04_Å": "3m", "in_words": "One Zn has 3 P at 2.33 Å and 1 Te at 2.66 Å, and lies 0.32 Å from a site of Ga, which in the perfect crystal has 4 neighbours at a mean 2.37 Å. One Te has 3 Ga at 2.62 Å and 1 Zn at 2.66 Å, and lies on a site of P, which in the perfect crystal has 4 neighbours at a mean 2.37 Å.", "nearest_atoms_Å": ["Zn -0.77 0.77 -0.77", "Te 0.77 -0.77 0.77", "P -1.99 -0.80 -1.99", "P 0.80 1.99 -1.99", "P -1.99 1.99 0.80", "Ga -0.72 -2.29 2.29", "Ga 2.29 0.72 2.29", "Ga 2.29 -2.29 -0.72"]}, "Bader_charges_and_volumes_in_HSE06": "Zn +0.66 e and 14.4 Å³; Te -0.60 e and 34.8 Å³; the perfect host's Ga +0.97 e and 14.6 Å³; the perfect host's P -0.97 e and 26.2 Å³", "elastic_dipole_eV": {"HSE06": [7.9, 7.9, 7.9, 0.3, -0.3, 0.3], "DD-r²SCAN": [8.0, 8.0, 8.0, 0.3, -0.3, 0.3], "r²SCAN": [7.7, 7.7, 7.7, 0.3, -0.3, 0.3]}, "relaxation_volume_Å3": {"HSE06": 14.4, "DD-r²SCAN": 14.1, "r²SCAN": 14.1}, "slopes_of_the_formation_energy": {"meV_per_%_of_biaxial_strain": {"(0 0 1), (0 1 0), (1 0 0)": {"HSE06": -90, "DD-r²SCAN": -92, "r²SCAN": -89}}, "meV_per_%_of_strain_under_uniaxial_stress": {"[1 1 0], [1 0 -1], [0 1 1]": {"HSE06": -47, "DD-r²SCAN": -48, "r²SCAN": -46}, "[1 -1 0], [0 1 -1], [1 0 1]": {"HSE06": -41, "DD-r²SCAN": -42, "r²SCAN": -41}}}}], "agreement_of_the_methods": "Each of the defect's volumes and slopes has 3 methods. Of the 4 that aren't close to zero, they agree on every sign, and their range is a median 3% of the largest size.", "series_in_HSE06": {"hydrostatic_pressure": {"volume_change_%": [-1.5, 0.0, 1.5], "pressure_GPa": [1.36, 0.0, -1.27], "band_gap_eV": [2.246, 2.271, 2.295], "charge_0": {"change_in_formation_energy_meV": [120, 0, -117], "mean_distance_from_Zn_to_its_3_nearest_P_Å": [2.317, 2.329, 2.341], "mean_distance_from_Te_to_its_3_nearest_Ga_Å": [2.607, 2.619, 2.631]}}, "biaxial_strain_on_(0 0 1)_unless_another_is_named": {"strain_%": [-2.0, -1.0, 0.0, 1.0, 2.0], "stress_GPa": [-3.21, -1.55, 0.0, 1.46, 2.82], "volume_change_per_unit_strain": 1.14, "band_gap_eV": [2.046, 2.16, 2.271, 2.114, 1.959], "charge_0": {"change_in_formation_energy_meV": [178, 90, 0, -91, -183], "mean_distance_from_Zn_to_its_3_nearest_P_Å": [2.311, 2.32, 2.329, 2.339, 2.348], "mean_distance_from_Te_to_its_3_nearest_Ga_Å": [2.601, 2.61, 2.619, 2.628, 2.637]}}, "uniaxial_stress_along_[1 1 0]_unless_another_is_named": {"strain_%": [-1.0, 0.0, 1.0], "stress_GPa": [-1.5, 0.0, 1.44], "volume_change_per_unit_strain": 0.56, "band_gap_eV": [2.175, 2.271, 2.183], "charge_0": {"direction": ["[1 -1 0]", null, "[1 1 0]"], "change_in_formation_energy_meV": [41, 0, -47], "mean_distance_from_Zn_to_its_3_nearest_P_Å": [2.327, 2.329, 2.336], "mean_distance_from_Te_to_its_3_nearest_Ga_Å": [2.615, 2.619, 2.624]}}}, "run_times": ["HSE06 relaxation and search for lower states of the perfect supercell, in the DFT code (256 atoms): 56 s on one H200.", "HSE06 relaxation and search for lower states, in the DFT code (256 atoms): 70 s on one H100.", "HSE06 relaxations and searches for lower states under strain of the perfect supercell, in the DFT code, 3 runs (256 atoms): 96 to 100 s each on one H200.", "HSE06 relaxations and searches for lower states under strain of the perfect supercell, in the DFT code (256 atoms): 179 s on one H100.", "HSE06 relaxations and searches for lower states under strain, in the DFT code (256 atoms): 509 s on one H100.", "DD-r²SCAN relaxation and search for lower states of the perfect supercell, in the DFT code (256 atoms): 72 s on one H100.", "DD-r²SCAN relaxation and search for lower states, in the DFT code (256 atoms): 87 s on one H100.", "r²SCAN relaxation and search for lower states of the perfect supercell, in the DFT code (256 atoms): 176 s on 32 vCPUs (AMD EPYC).", "r²SCAN relaxation and search for lower states, in the DFT code (256 atoms): 374 s on 32 vCPUs (AMD EPYC 9755)."]}